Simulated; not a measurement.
{"series": "Ru clusters on bare Ge(100), with buckled dimers (p(2×2))", "what_changes": "the number of atoms", "about": "These values are gathered from the members' own records, and the series may have further members that aren't given here. A pair of members is compared in the methods that have both. The methods disagree on it if two put it in opposite orders, each by more than any stated margin, and it's otherwise too close to tell if one is within that margin. Signs are counted likewise. A percentage is null where the mean size is within the margin. Agreement between methods doesn't show that they're right.", "quantities": [{"quantity": "energy per atom over the bulk metal, in eV", "methods_and_checks": ["Slab DFT in our DFT code, on the lowest flat and heaped clusters that a search with learned potentials and DFT found. Each semilocal method relaxed those, and any hybrid's or VASP's values are single points. A positive binding is a gain. One that breaks or much stretches a bond of the slab counts as reacted, and is used only where no other was found, or where most clusters react. A cluster is heaped if an atom sits on top of others, or stands over 1.2 Å above one and clearly further from the slab, so an upright one counts. Any other is called flat, and can be tilted, puckered or even three-dimensional. Either may be a saddle. This method missed our own marks against measurements. In r²SCAN+rVV10, dimers' binding on metals had a median error of 47% (0.09 eV; always guessing the measured median gives 34%), too strong in 6 of 14, with the right sign in 10 of 11 changes over 0.1 eV. Lone atoms' binding, nearly all on metals, had a median error of 26% (0.53 eV; always guessing the measured median gives 15%), too strong in 21 of 26, with the right sign in 48 of 62 changes over 0.1 eV. Whether the flat cluster of six is the lower gave the observed wetting in 50 of 59 pairs, and wrongly said 'wets' in 9 and 'does not wet' in 0, while guessing that metals alone are wetted gets 50. No nitride, silica or passivated face was among these. The search can miss a form's lowest cluster, and the slab, its mesh or a sheet's cell can be too small. A search of twice the effort from another seed, on 25 random pairs whose surface mostly stays intact, ended over 0.1 eV lower for 8 of 129 structures and as much higher for 1 (by at most 1.2 eV, or 11% of that one's binding against free atoms). It found 6 forms that the first hadn't, and missed 3. With a denser mesh (and a metal one layer thicker) or a wider sheet, the binding per atom of 12 clusters of four against free atoms moved by at most 0.09 eV (2%). Heaped less flat moved by at most 0.11 eV (10% of its mean size), but for one case whose new search missed the lowest heap, by 2.0 eV."], "members": [{"member": "2 atoms", "note": "The cluster that the energies use lies wholly beneath the slab's top layer, so they say nothing of how the metal binds to this surface or wets it. The surface reacts, and a lower structure may well have been missed.", "r²SCAN+rVV10": 1.01, "PBEsol": 0.69, "rev-vdW-DF2": 0.86}, {"member": "3 atoms", "note": "The cluster that the energies use lies wholly beneath the slab's top layer, so they say nothing of how the metal binds to this surface or wets it. The surface reacts, and a lower structure may well have been missed.", "r²SCAN+rVV10": 0.49, "PBEsol": 0.22, "rev-vdW-DF2": 0.36}], "agreement": {"margin": 0.04, "all methods": {"on_each_member's_sign": {"agree": 2, "disagree": 0}, "on_each_pair's_order": {"agree": 1, "disagree": 0}}, "PBEsol against r²SCAN+rVV10": {"on_each_member's_sign": {"agree": 2, "disagree": 0}, "on_each_pair's_order": {"agree": 1, "disagree": 0}, "mean_difference": -0.295, "mean_absolute_difference_as_percent_of_the_mean_size": 39.3, "mean_absolute_difference_in_changes_between_members_as_percent_of_their_mean_size": 9.6}, "rev-vdW-DF2 against r²SCAN+rVV10": {"on_each_member's_sign": {"agree": 2, "disagree": 0}, "on_each_pair's_order": {"agree": 1, "disagree": 0}, "mean_difference": -0.14, "mean_absolute_difference_as_percent_of_the_mean_size": 18.7, "mean_absolute_difference_in_changes_between_members_as_percent_of_their_mean_size": 3.8}}}]}